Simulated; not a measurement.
{"subject": "Segregation of Ag to the Σ5 (210)[001] symmetric tilt boundary of W (bcc)", "series": ["Guests at the Σ5 (210)[001] symmetric tilt boundary of W (bcc), in which the guest changes", "Ag at the grain boundaries of W (bcc), in which the boundary changes", "Ag at the Σ5 (210)[001] symmetric tilt boundary of bcc metals, in which the host changes"], "method": "Plane-wave PAW r²SCAN, at a cutoff of 420 eV, with no spin–orbit coupling, zero-point energy or entropy. The periodic cell has 146 sites and one guest for every 0.90 nm² of the boundary, 7.1 Å from its images. Its size is fixed, and its second boundary, whose atoms are held, is 13.2 Å away. The learned potential PET-MAD proposed forms at the boundary from 38 starts. r²SCAN relaxed 7 of those forms, mostly the likeliest to be lowest. The perfect crystal, in a cell of 128 sites, was searched likewise. The starts had the guest both on sites and in holes, and an atom that it replaces goes to the perfect crystal. A guest beside a vacancy wasn't tried, and a large one may lie lower there. Relaxations ran to 0.015 eV/Å, looser than the program's default, on 4 k-points with a Gaussian smearing of 0.25 eV. Each energy is a single point on 24 k-points, at a smearing of 0.15 eV, with a search for lower electronic states, extrapolated to no smearing. In those the program solves a few k-points and interpolates to the rest, which isn't its default, and the search's trials take a coarser mesh. The other cells' meshes are about as dense. The other methods are such single points on r²SCAN's lowest structures, scaled to their own volume of W: PBEsol (330 eV, lengths × 0.9952) and RPBE (330 eV, lengths × 1.0091). Neighbours are an element's atoms up to 1.25 times as far as its nearest. A segregation energy is a form's energy less that of the guest's lowest form in the perfect crystal, so a negative one means that the boundary binds it. Whether the guest would dissolve or precipitate isn't tested.", "known_errors": "In our tests on 14 cases in metals, twice the area moved the lowest segregation energy by 0.04 eV on average (6% of the mean size, and at most 0.20 eV), and the change in the work of separation by 0.05 eV on average (5% of the mean size, and at most 0.39 eV). Harder searches on other potentials found a form over 0.05 eV lower, in the bulk or at the boundary, in none of 40 random cases, and on the faces in 1 of 40.", "lab_check": "This sort missed its lab check, of segregation energies in metals. Differences between guests' enthalpies in one metal were off by 0.43 eV, or 139% of their measured size. The median of three of our higher-energy boundaries stood for a polycrystal. Ours is the lowest site's energy at 0 K, while a measurement is made hot, and averages over many sites.", "clean_boundary": {"method": "r²SCAN", "crystal": "bcc", "sigma": 5, "disorientation_deg": 36.87, "energy_J_m2": 2.856, "excess_volume_A": 0.3, "work_of_separation_J_m2": 5.21, "roomiest_hole_radius_A": 2.09, "roomiest_hole_radius_in_the_bulk_A": 1.77, "repeat_in_coincidence_cells": 4, "found_by": "A search of 7,752 trials on interatomic potentials, ranked by the learned PET-MAD, varied the grains' slide, the boundary's number of atoms and its repeat, at the crystal's composition. r²SCAN relaxed the lowest candidates, and this is the lowest of those that ended soundly, or the simplest that ties with it. Another form lies within 3% of its energy."}, "in_the_perfect_crystal": [{"form": "in place of W", "r²SCAN": {"site_without_the_guest": {"neighbours": "14 W at a mean 2.92 Å", "Voronoi_volume_A3": 15.9}, "guest_to_neighbours_A": {"W": [2.79, 2.79, 2.79, 2.79, 2.79, 2.79, 2.79, 2.79, 3.14, 3.14, 3.14, 3.14, 3.14, 3.14]}, "guest_Voronoi_volume_A3": 16.4, "largest_move_of_the_host_A": 0.04, "guest_Bader_charge_e": -0.5}}], "at_the_boundary": [{"form": "in place of W, 1.4 Å from the plane (the roomiest site)", "such_places_per_nm2": 2.23, "r²SCAN": {"site_without_the_guest": {"neighbours": "15 W at a mean 3.09 Å", "Voronoi_volume_A3": 18.7}, "guest_off_that_site_A": 0.4, "guest_to_neighbours_A": {"W": [2.9, 2.91, 2.91, 2.95, 2.95, 3.02, 3.09, 3.11, 3.12, 3.14, 3.18, 3.2, 3.23, 3.62]}, "guest_Voronoi_volume_A3": 19.4, "largest_move_of_the_host_A": 0.15, "guest_Bader_charge_e": -0.39, "segregation_energy_eV": -1.49}}, {"form": "in place of W, 1.5 Å from the plane", "such_places_per_nm2": 2.23, "r²SCAN": {"site_without_the_guest": {"neighbours": "15 W at a mean 3.08 Å", "Voronoi_volume_A3": 18.3}, "guest_off_that_site_A": 0.44, "guest_to_neighbours_A": {"W": [2.9, 2.9, 2.93, 2.93, 2.97, 2.99, 3.1, 3.1, 3.12, 3.16, 3.16, 3.21, 3.22, 3.62]}, "guest_Voronoi_volume_A3": 19.4, "largest_move_of_the_host_A": 0.57, "guest_Bader_charge_e": -0.39, "segregation_energy_eV": -1.45}}, {"form": "in place of W, 1.5 Å from the plane", "such_places_per_nm2": 2.23, "r²SCAN": {"site_without_the_guest": {"neighbours": "13 W at a mean 3.02 Å", "Voronoi_volume_A3": 18.1}, "guest_off_that_site_A": 0.49, "guest_to_neighbours_A": {"W": [2.89, 2.9, 2.91, 2.95, 2.95, 3.02, 3.08, 3.11, 3.11, 3.14, 3.18, 3.19, 3.24]}, "guest_Voronoi_volume_A3": 19.4, "largest_move_of_the_host_A": 0.84, "guest_Bader_charge_e": -0.39, "segregation_energy_eV": -1.42}}, {"form": "in place of W, on the plane", "such_places_per_nm2": 2.23, "r²SCAN": {"site_without_the_guest": {"neighbours": "9 W at a mean 2.77 Å", "Voronoi_volume_A3": 16.8}, "guest_off_that_site_A": 0.38, "guest_to_neighbours_A": {"W": [2.56, 2.62, 2.64, 2.75, 2.76, 2.79, 2.82, 2.87, 2.99]}, "guest_Voronoi_volume_A3": 16.6, "largest_move_of_the_host_A": 0.27, "guest_Bader_charge_e": -0.65, "segregation_energy_eV": -1.11}}, {"form": "in place of W, 0.3 Å from the plane", "such_places_per_nm2": 2.23, "r²SCAN": {"site_without_the_guest": {"neighbours": "9 W at a mean 2.74 Å", "Voronoi_volume_A3": 16.1}, "guest_to_neighbours_A": {"W": [2.55, 2.62, 2.63, 2.75, 2.76, 2.8, 2.82, 2.87, 3.0]}, "guest_Voronoi_volume_A3": 16.6, "largest_move_of_the_host_A": 0.14, "guest_Bader_charge_e": -0.66, "segregation_energy_eV": -1.11}}, {"form": "in place of W, 0.4 Å from the plane", "such_places_per_nm2": 1.11, "r²SCAN": {"site_without_the_guest": {"neighbours": "8 W at a mean 2.71 Å", "Voronoi_volume_A3": 16.7}, "guest_off_that_site_A": 0.74, "guest_to_neighbours_A": {"W": [2.55, 2.62, 2.63, 2.75, 2.75, 2.8, 2.81, 2.87, 2.98]}, "guest_Voronoi_volume_A3": 16.6, "largest_move_of_the_host_A": 0.62, "guest_Bader_charge_e": -0.66, "segregation_energy_eV": -1.09}}, {"form": "in place of W, 2.5 Å from the plane (the tightest site)", "such_places_per_nm2": 2.23, "r²SCAN": {"site_without_the_guest": {"neighbours": "13 W at a mean 2.87 Å", "Voronoi_volume_A3": 15.5}, "guest_to_neighbours_A": {"W": [2.66, 2.67, 2.7, 2.72, 2.81, 2.81, 2.87, 2.88, 2.94, 3.08, 3.13, 3.14, 3.23]}, "guest_Voronoi_volume_A3": 16.1, "largest_move_of_the_host_A": 0.19, "guest_Bader_charge_e": -0.6, "segregation_energy_eV": -0.77}}], "lowest_form": {"segregation_energy_eV": {"r²SCAN": -1.49, "PBEsol": -1.32, "RPBE": -1.4}, "agreement": "The methods agree on the sign. In r²SCAN, PBEsol and RPBE the boundary binds the guest. They span 0.17 eV, or 11% of the largest."}, "cohesion": {"method": "The cell is parted at the weakest cut that was found for the clean boundary (others may be as weak) by 13 Å of vacuum, with a dipole correction, and relaxed. The change in the work of separation is the guest's energy on the faces less that in its lowest form at the boundary (Rice and Wang's measure), so a positive one strengthens it and a negative one embrittles it. This is ideal brittle parting, with no plasticity, and it matters only as far as the guest gathers there. r²SCAN relaxed 5 of the potential's forms on the faces.", "lab_check": "This sort passed its lab check, of the sign of a guest's effect on cohesion in metals. Most of those measurements are loose, and the size of the change is unchecked.", "with_the_guest_in_its_lowest_form_on_or_just_under_either_face": {"form": "in place of W, 0.3 Å beyond the outermost plane of a face", "r²SCAN": {"site_without_the_guest": {"neighbours": "7 W at a mean 2.80 Å"}, "guest_off_that_site_A": 0.46, "guest_to_neighbours_A": {"W": [2.85, 2.85, 2.92, 2.92, 3.15, 3.15, 3.18, 3.41]}, "largest_move_of_the_host_A": 0.07, "guest_Bader_charge_e": -0.32, "change_in_work_function_eV": -0.02, "segregation_energy_eV": -3.49}, "change_in_work_of_separation_eV_per_guest": {"r²SCAN": -2.0, "PBEsol": -2.0, "RPBE": -2.05}, "at_this_coverage": {"r²SCAN": {"J_m2": -0.36, "percent_of_the_clean_work": -6.8}}, "agreement": "The methods agree on the sign. In r²SCAN, PBEsol and RPBE it lowers the work of separation of the boundary. They span 0.05 eV, or 2% of the largest."}, "with_the_guest_left_where_that_cut_finds_it": {"form": "in place of W, 1.0 Å beneath the outermost plane of a face, though open to the vacuum", "r²SCAN": {"site_without_the_guest": {"neighbours": "10 W at a mean 2.88 Å"}, "guest_to_neighbours_A": {"W": [2.87, 2.88, 2.88, 2.88, 2.93, 2.95, 3.1, 3.2, 3.24, 3.34]}, "largest_move_of_the_host_A": 0.44, "guest_Bader_charge_e": -0.41, "change_in_work_function_eV": 0.01, "segregation_energy_eV": -1.92}, "change_in_work_of_separation_eV_per_guest": {"r²SCAN": -0.43, "PBEsol": -0.48, "RPBE": -0.5}, "at_this_coverage": {"r²SCAN": {"J_m2": -0.08, "percent_of_the_clean_work": -1.5}}, "agreement": "The methods agree on the sign. In r²SCAN, PBEsol and RPBE it lowers the work of this parting, which isn't the easiest. They span 0.07 eV, or 14% of the largest."}}, "structure": {"about": "The lowest form at the boundary, relaxed in r²SCAN, in Å, from the guest outwards. The boundary is normal to z.", "cell": [[12.676, 0.0, 0.0], [0.0, 7.086, 0.0], [0.0, 0.0, 26.468]], "atoms": "Ag 0.00 0.00 0.00; W 1.63 2.40 -0.02; W -1.60 2.42 -0.01; W -1.65 -2.00 -1.33; W 1.69 -1.99 -1.36; W 1.25 -2.37 1.23; W -1.37 -2.35 1.30; W 1.61 0.12 2.63; W -1.63 0.13 2.65; W -0.01 2.30 2.11; W -3.10 0.11 -0.47; W 3.14 0.12 -0.49; W -1.56 0.82 -2.66; W 1.61 0.82 -2.68; W 0.02 2.98 -2.06; W 0.02 -1.27 -3.42; W -0.01 -1.94 3.56; W 3.14 2.32 2.08; W -3.14 2.32 2.09; W 3.75 -2.29 0.95; W -3.87 -2.25 1.00; W -3.18 2.98 -2.08; W -3.14 -1.27 -3.46; W 3.21 2.98 -2.09; W 3.19 -1.27 -3.48; W -0.01 0.84 4.84; W 3.12 -1.99 3.47; W 0.02 1.55 -4.84; W -3.16 -1.98 3.50; W -4.76 2.34 -0.03; W 4.78 2.32 -0.03; W -4.75 -1.96 -1.47; W 1.55 2.98 4.16; W -1.58 2.98 4.17; W 4.78 -1.95 -1.48; W 4.78 0.05 2.48; W -4.80 0.06 2.49; W -4.74 0.84 -2.74; W 4.78 0.84 -2.75; W -1.56 -3.41 -4.16; W 1.61 -3.41 -4.18; W 3.15 0.82 4.79; W -1.56 -0.57 -5.55; W -3.18 0.83 4.80; W 1.61 -0.57 -5.57; W 1.57 -1.27 5.57; W -1.60 -1.27 5.57; W -3.15 1.55 -4.86; W 3.19 1.55 -4.87; W -6.32 0.16 -0.54; W 6.30 -2.32 0.70; W 0.03 -2.69 -6.28; W 4.73 2.96 4.13; W -4.75 2.96 4.13; W -6.34 2.38 2.06; W -0.01 -3.41 6.30; W -4.73 -3.40 -4.21; W 4.78 -3.40 -4.23; W 1.57 1.55 6.95; W -1.60 1.55 6.95; W -6.33 2.99 -2.11; W -6.32 -1.26 -3.50; W -4.73 -0.56 -5.60; W 4.74 -1.28 5.50; W 4.78 -0.56 -5.62; W -4.77 -1.28 5.51; W 6.33 -2.02 3.32; W -1.56 2.27 -6.94; W 1.61 2.27 -6.96; W -3.14 -2.69 -6.30; W 3.19 -2.69 -6.32; W 0.03 0.12 -7.67; W -0.02 -0.57 7.70; W 3.16 -3.41 6.25; W -3.18 -3.41 6.27; W 6.32 0.81 4.74; W -6.32 1.55 -4.89; W 3.16 -0.57 7.65; W -3.15 0.13 -7.69; W -3.18 -0.57 7.67; W 3.20 0.13 -7.72; W 4.74 1.54 6.91; W -4.77 1.55 6.92; W -4.73 2.27 -7.00; W -1.56 -1.98 -8.42; W 4.78 2.27 -7.02; W 1.61 -1.98 -8.43; W 1.57 -2.69 8.39; W -1.60 -2.69 8.40; W -6.31 -2.68 -6.33; W -0.02 2.27 9.09; W 6.33 -3.41 6.22; W 0.02 2.96 -9.06; W -1.56 0.81 -9.68; W 3.16 2.26 9.04; W -3.19 2.27 9.06; W 1.60 0.83 -9.71; W -4.73 -1.96 -8.46; W 1.56 0.13 9.79; W 6.33 -0.58 7.62; W 4.78 -1.95 -8.49; W -1.60 0.13 9.81; W 4.74 -2.69 8.36; W -6.31 0.14 -7.74; W -4.77 -2.69 8.37; W -3.12 2.97 -9.08; W 3.18 2.98 -9.09; W 0.05 -1.30 -10.63; W -0.02 -1.95 10.57; W 4.74 0.12 9.74; W -4.76 0.13 9.76; W -4.68 0.85 -9.80; W 4.77 0.87 -9.90; W 3.16 -1.98 10.51; W -3.19 -1.96 10.53; W -3.16 -1.26 -10.68; W 6.32 2.27 9.01; W 3.23 -1.23 -10.74; W -6.30 2.98 -9.11; W 1.58 2.97 11.17; W -1.61 2.98 11.18; W -1.56 -3.45 -11.13; W 1.58 -3.49 -11.14; W -0.12 1.18 -11.88; W -0.01 0.87 11.98; W 3.17 0.82 11.79; W -3.24 0.84 11.88; W 6.32 -1.98 10.48; W -2.69 1.18 -12.06; W 4.75 2.96 11.13; W 2.38 1.07 -12.20; W -4.79 2.97 11.15; W -6.33 -1.19 -10.77; W -4.71 -3.48 -11.15; W 4.76 -3.52 -11.16; W 1.54 -1.23 12.81; W -1.58 -1.19 12.84; W 6.32 0.81 11.75; W -5.22 1.18 -12.34; W 4.88 1.18 -12.52; W 4.72 -1.30 12.70; W -4.75 -1.26 12.75; W 0.01 -3.52 -13.23; W 3.19 -3.49 13.21; W -3.20 -3.48 13.22; W 6.32 -3.45 13.21"}, "run_times": ["relaxations with the learned potential PET-MAD, which propose the guest's sites, 3 runs (128 to 146 atoms): 79 to 150 s each on 16 vCPUs (AMD EPYC, Intel Xeon).", "r²SCAN relaxation, 16 runs (128 to 146 atoms): 121 to 1,284 s each on 8 vCPUs (AMD EPYC, Intel Xeon).", "r²SCAN single point, with a search for lower electronic states, in the DFT code, 10 runs (128 to 146 atoms): 279 to 1,931 s each on 16 vCPUs (AMD EPYC, AMD EPYC 9755, Intel Xeon, Intel Xeon 6975P-C).", "PBEsol stresses of the perfect crystal, for its lattice, in the DFT code (1 atoms): 4 s on 16 vCPUs (AMD EPYC).", "PBEsol single point, with a search for lower electronic states, in the DFT code, 3 runs (128 to 146 atoms): 85 to 336 s each on 16 vCPUs (AMD EPYC, AMD EPYC 9755, Intel Xeon).", "RPBE stresses of the perfect crystal, for its lattice, in the DFT code (1 atoms): 5 s on 16 vCPUs (AMD EPYC).", "RPBE single point, with a search for lower electronic states, in the DFT code, 3 runs (128 to 146 atoms): 82 to 295 s each on 16 vCPUs (AMD EPYC, AMD EPYC 9755).", "PBEsol single point, with a search for lower electronic states, in the DFT code, 4 runs (146 atoms): 23 to 33 s each on one H100.", "RPBE single point, with a search for lower electronic states, in the DFT code, 4 runs (146 atoms): 19 to 33 s each on one H100.", "r²SCAN relaxation (146 atoms): 380 s on 16 vCPUs (Intel Xeon).", "r²SCAN relaxation, 6 runs (146 to 147 atoms): 15 to 22 s each on one H100.", "r²SCAN single point, with a search for lower electronic states, in the DFT code, 4 runs (146 to 147 atoms): 76 to 113 s each on one H100."]}